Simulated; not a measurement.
{"material": "P6₃/mmc Be(0001) on I-42d CuAlSe₂(110)", "family": "metals on semiconductors and insulators", "design": {"substrate": "CuAlSe2", "film": "Be", "fit": 1}, "method": "One abrupt interface between two stoichiometric slabs in vacuum, at 0 K, with the film strained to the substrate. Each crystal was relaxed beforehand in r²SCAN+rVV10 in VASP. The learned potential PET-MAD ranked its faces and endings, and with D3 chose the arrangement, and but for a ferromagnet set the film's thinning and inner displacements and each slab's far face, which DFT holds as they are. r²SCAN+rVV10 in our DFT code (PAW, 480 eV, dipole correction) relaxed up to 6 Å on each side of the interface, and the same atoms of each slab alone, for up to three pairs of endings. The values are those of the pair with the highest work of separation less what its two cuts cost in the potential. Band edges are those of the unstrained bulk crystals in HSE06, plus any spin–orbit shift from r²SCAN in VASP, lined up by the atoms' potentials in each slab's middle, and followed to the interface along any field there.", "check_against_measurements": {"summary": "The barriers were compared with published measurements on 249 pairs, whatever face was measured and with a pair's two barriers related by its measured gap, and were 0.45 eV off for electrons and 0.53 for holes (root mean square), with the largest misses on wide gaps. Their differences between two substrates under one metal beat predicting none, though for electrons only narrowly without the gaps of over 5 eV, but those between two metals on one substrate didn't: they were 0.44 eV off against 0.38, though 70% of those measured at 0.2 eV or more had the right sign. The works were compared with those of 62 pairs, mostly from liquid drops on ceramics or glass and then raised by 28% (the median by which the solid metals' calculated surface energies exceed their liquids' measured surface tensions), and were 0.76 J/m² too high on average, most of all on nitrides, SiC and diamond, and their differences were worse than predicting none (1.04 against 0.54 J/m²). The dipole is unchecked. Where two metals' barriers were calculated to differ by 0.65 eV or more, the measured difference was typically a third of that, so a ranking of metals is the calculation's, and may not hold in real contacts. The 25 electron barriers that were calculated at 0.6 eV or less, with 1.5 eV or more for holes, were 0.5 eV too low on average. About a fifth of the library was added after this comparison: most of its magnets, ordered alloys and semimetals, every crystal of over 24 atoms, and those with Pr, Nd or a noble gas. Eleven electron barriers with those metals, seven of them Cr's, were then 0.77 eV off, or 0.43 without Cr on BN, which was 2.2 eV too low. Three more were stopped unfinished.", "properties": {"electron barrier": {"bar": "missed, with an error in a change of substrate of 0.63 eV, against a bar of 0.40 and 1.31 for predicting no change", "least_change_taken_as_resolved": "0.65 eV"}, "hole barrier": {"bar": "missed, with an error in a change of substrate of 0.80 eV, against a bar of 0.40 and 1.71 for predicting no change", "least_change_taken_as_resolved": "0.8 eV"}}, "failed": {"a barrier's change between two metals on one substrate": "an error of 0.44 eV, against a bar of 0.40 and 0.38 for predicting no change", "work of separation": "an error in a change of 1.04 J/m², against a bar of 0.45 and 0.54 for predicting no change"}}, "known_limit": "Against measurements of liquid metals on crystals with a gap, this method's works of separation did worse than predicting no change. They are those of ideal, clean faces, and can be many times the measured ones, above all on diamond, SiC and nitrides. Our DFT code often warns that a k-mesh, which is shifted off Γ, lacks the crystal's symmetry. For 107 bulk crystals with that warning, the HSE06 gaps were within 0.1 eV of VASP's. Its effect on the slabs is untested.", "warnings": ["Nothing tests whether the two crystals would react, or whether this interface could be grown. Other faces, endings or oxygen contents can give very different values."], "substrate": {"formula": "CuAlSe2", "space_group": "I-42d", "lattice_lengths_A": [5.575, 5.575, 11.013], "face": "(110)", "cells_in_the_ending": 1, "outer_planes_before_relaxing": "CuAlSe₂, CuAlSe₂ at 2.0 Å", "hse06_gap_eV": 2.31, "spin_orbit_coupling_included": true, "bare_ionisation_energy_eV": 5.99, "bare_electron_affinity_eV": 3.68}, "film": {"formula": "Be", "space_group": "P6_3/mmc", "lattice_lengths_A": [2.261, 2.261, 3.574], "face": "(0001)", "cells_in_the_ending": 1, "outer_planes_before_relaxing": "Be, Be at 1.8 Å", "bare_work_function_eV": 5.43}, "fit": "20 cells of Be(0001) on 2 of CuAlSe₂(110), with [10-10] along [1-10], in 86.8 Å² and 216 atoms; the film is strained by +0.7% and −2.6% in the plane and +0.1% along its normal", "values": {"electron_barrier_eV": 0.87, "hole_barrier_eV": 1.44, "work_of_separation_J_per_m2": 0.83, "shortest_distance_across_A": 2.2, "interface_dipole_eV": 0.88}, "standard_errors": {}, "definitions": {"electron_barrier_eV": "The substrate's conduction edge less the Fermi level.", "hole_barrier_eV": "The Fermi level less the substrate's valence edge.", "work_of_separation_J_per_m2": "The energy to part the interface into two relaxed slabs, with the film still strained.", "shortest_distance_across_A": "The shortest distance between an atom of the substrate and one of the film.", "interface_dipole_eV": "How far joining raises the film's levels against the substrate's, from where a common vacuum level puts them."}, "search": ["the learned potential PET-MAD, with D3's dispersion, relaxed 32 placings, and has a work of separation of 0.82 J/m² for this one", "CuAlSe₂ ends, before relaxing and in one cell of its face, in CuAlSe₂, CuAlSe₂ at 2.0 Å", "Be ends, before relaxing and in one cell of its face, in Be, Be at 1.8 Å"], "other_endings": [], "bonding": "shortest distance across 2.20 Å (Be–Cu, the film's atom first); contacts within 1.17 times their covalent radii and 0.7 Å of both atoms' shortest: Be–Cu 8.1 per nm² at 2.20–2.58 Å, Be–Se 8.1 per nm² at 2.35–2.52 Å, Be–Al 4.6 per nm² at 2.35–2.41 Å", "structure": {"cell_A": [[4.59, 6.411, 0.0], [-8.954, 6.411, 0.0], [0.0, 0.0, 48.0]], "symbols": "Se Cu Al Se Se Cu Al Se Se Cu Al Se Se Cu Al Se Se Cu Al Se Se Cu Al Se Se Cu Al Se Se Cu Al Se Se Cu Al Se Se Cu Al Se Se Cu Al Se Se Cu Al Se Se Cu Al Se Se Cu Al Se Se Cu Al Se Se Cu Al Se Se Cu Al Se Se Cu Al Se Se Cu Al Se Se Cu Al Se Se Cu Al Se Se Cu Al Se Se Cu Al Se Se Cu Al Se Be Be Be Be Be Be Be Be Be Be Be Be Be Be Be Be Be Be Be Be Be Be Be Be Be Be Be Be Be Be Be Be Be Be Be Be Be Be Be Be Be Be Be Be Be Be Be Be Be Be Be Be Be Be Be Be Be Be Be Be Be Be Be Be Be Be Be Be Be Be Be Be Be Be Be Be Be Be Be Be Be Be Be Be Be Be Be Be Be Be Be Be Be Be Be Be Be Be Be Be Be Be Be Be Be Be Be Be Be Be Be Be Be Be Be Be Be Be Be Be", "substrate_atoms": 96, "positions_from_the_learned_potential_A": [[-5.52, 8.85, 7.44], [-3.67, 9.81, 8.45], [-5.88, 6.84, 8.48], [-1.09, 5.7, 7.84], [2.34, 5.48, 9.78], [-6.41, 9.32, 9.59], [-2.23, 6.4, 9.79], [0.11, 2.39, 9.85], [-1.07, 5.61, 11.77], [-5.56, 6.39, 11.7], [-3.24, 9.63, 11.76], [-5.5, 8.81, 11.78], [0.03, 2.41, 13.73], [-2.18, 6.41, 13.74], [2.3, 3.21, 13.74], [2.32, 5.6, 13.74], [-5.54, 8.81, 15.7], [-3.27, 9.62, 15.71], [-5.57, 6.41, 15.71], [-1.06, 5.62, 15.71], [2.33, 5.62, 17.67], [2.3, 3.21, 17.68], [-2.18, 6.41, 17.68], [0.02, 2.4, 17.69], [-1.07, 5.6, 19.64], [-5.57, 6.41, 19.65], [-3.27, 9.62, 19.65], [-5.54, 8.82, 19.66], [0.03, 2.41, 21.61], [-2.18, 6.41, 21.62], [2.3, 3.21, 21.62], [2.32, 5.6, 21.63], [-5.54, 8.81, 23.58], [-3.27, 9.62, 23.59], [-5.57, 6.41, 23.59], [-1.06, 5.62, 23.6], [2.35, 5.59, 25.54], [-6.66, 9.6, 25.55], [-2.19, 6.44, 25.55], [0.04, 2.38, 25.52], [-1.07, 5.59, 27.51], [-5.65, 6.4, 27.51], [-3.28, 9.64, 27.43], [-5.5, 8.8, 27.5], [0.18, 2.42, 29.29], [4.53, 6.41, 29.76], [-6.41, 9.47, 29.59], [2.12, 5.55, 29.53], [-3.34, 2.43, 7.44], [-1.49, 3.4, 8.45], [0.89, 6.84, 8.48], [-7.86, 5.7, 7.84], [-4.43, 5.48, 9.78], [0.36, 9.32, 9.59], [4.54, 6.4, 9.79], [-2.07, 8.8, 9.85], [-3.26, 12.02, 11.77], [1.21, 6.39, 11.7], [-1.06, 3.22, 11.76], [-3.32, 2.4, 11.78], [-2.15, 8.82, 13.73], [-0.0, 0.0, 13.74], [0.11, 9.62, 13.74], [-4.45, 5.6, 13.74], [1.23, 8.81, 15.7], [-1.09, 3.21, 15.71], [1.2, 6.41, 15.71], [-7.83, 5.62, 15.71], [-4.44, 5.62, 17.67], [-4.48, 3.21, 17.68], [-0.0, 0.0, 17.68], [-2.16, 8.81, 17.69], [-3.25, 12.01, 19.64], [1.2, 6.41, 19.65], [-1.09, 3.21, 19.65], [-3.35, 2.41, 19.66], [-2.15, 8.82, 21.61], [-0.0, 0.0, 21.62], [-4.48, 3.21, 21.62], [-4.45, 5.6, 21.63], [1.23, 8.81, 23.58], [-1.09, 3.21, 23.59], [1.2, 6.41, 23.59], [-7.83, 5.62, 23.6], [-4.45, 5.61, 25.56], [-4.41, 3.2, 25.6], [-8.94, 6.4, 25.58], [-2.11, 8.84, 25.52], [-3.33, 12.03, 27.63], [1.18, 6.39, 27.46], [-1.1, 3.22, 27.43], [1.29, 8.76, 27.55], [-2.06, 8.65, 29.21], [-1.98, 6.12, 29.71], [0.2, 9.55, 29.55], [-4.39, 5.56, 29.36], [0.14, 6.87, 40.56], [0.89, 7.92, 38.72], [0.14, 6.87, 36.94], [0.89, 7.91, 35.17], [0.15, 6.87, 33.36], [0.89, 7.97, 31.59], [-1.9, 5.91, 40.56], [-1.15, 6.95, 38.72], [-1.9, 5.91, 36.94], [-1.15, 6.95, 35.17], [-1.89, 5.9, 33.42], [-1.13, 6.93, 31.62], [-2.15, 3.66, 40.56], [-1.41, 4.71, 38.72], [-2.15, 3.66, 36.94], [-1.4, 4.71, 35.17], [-2.14, 3.67, 33.4], [-1.43, 4.73, 31.55], [0.39, 9.11, 40.56], [-3.45, 3.75, 38.72], [0.39, 9.11, 36.94], [-3.45, 3.75, 35.17], [0.42, 9.1, 33.45], [-3.42, 3.7, 31.7], [-1.65, 8.15, 40.56], [-0.9, 9.2, 38.72], [-1.65, 8.15, 36.94], [-0.9, 9.19, 35.17], [-1.65, 8.15, 33.34], [-0.84, 9.23, 31.72], [-3.69, 7.19, 40.56], [-2.94, 8.24, 38.72], [-3.69, 7.19, 36.94], [-2.94, 8.24, 35.13], [-3.69, 7.21, 33.33], [-2.92, 8.27, 31.38], [-3.94, 4.94, 40.56], [-3.2, 5.99, 38.72], [-3.95, 4.95, 36.94], [-3.19, 6.0, 35.15], [-3.95, 4.96, 33.33], [-3.2, 6.02, 31.54], [-1.4, 10.39, 40.56], [-5.24, 5.03, 38.72], [-1.4, 10.4, 36.94], [-5.24, 5.04, 35.14], [-1.39, 10.41, 33.39], [-5.26, 5.04, 31.44], [-3.44, 9.43, 40.56], [-2.69, 10.48, 38.72], [-3.44, 9.43, 36.94], [-2.69, 10.48, 35.17], [-3.42, 9.46, 33.35], [-2.68, 10.52, 31.57], [-5.48, 8.47, 40.56], [-4.74, 9.52, 38.72], [-5.48, 8.47, 36.94], [-4.73, 9.52, 35.17], [-5.48, 8.49, 33.42], [-4.74, 9.49, 31.6], [-5.73, 6.23, 40.56], [-4.99, 7.27, 38.72], [-5.74, 6.23, 36.94], [-4.98, 7.27, 35.15], [-5.73, 6.25, 33.32], [-5.01, 7.33, 31.54], [-3.19, 11.68, 40.56], [-7.03, 6.31, 38.72], [-3.19, 11.68, 36.94], [-7.02, 6.31, 35.17], [-3.18, 11.69, 33.42], [-7.08, 6.3, 31.54], [-5.23, 10.71, 40.56], [-4.48, 11.76, 38.72], [-5.23, 10.72, 36.94], [-4.48, 11.76, 35.18], [-5.23, 10.71, 33.39], [-4.42, 11.72, 31.67], [1.68, 3.34, 40.56], [2.43, 4.39, 38.72], [1.68, 3.34, 36.94], [2.43, 4.39, 35.16], [1.67, 3.34, 33.4], [2.45, 4.34, 31.62], [-7.52, 7.51, 40.56], [-6.78, 8.56, 38.72], [-7.53, 7.51, 36.94], [-6.78, 8.56, 35.18], [-7.53, 7.49, 33.41], [-6.74, 8.53, 31.72], [3.98, 6.55, 40.56], [0.13, 1.18, 38.72], [3.97, 6.55, 36.94], [0.13, 1.18, 35.16], [3.97, 6.52, 33.42], [0.15, 1.15, 31.65], [1.93, 5.59, 40.56], [2.68, 6.63, 38.72], [1.93, 5.59, 36.94], [2.67, 6.63, 35.15], [1.93, 5.59, 33.35], [2.74, 6.67, 31.49], [-0.11, 4.62, 40.56], [0.64, 5.67, 38.72], [-0.11, 4.63, 36.94], [0.63, 5.66, 35.14], [-0.11, 4.64, 33.31], [0.61, 5.69, 31.36], [-0.36, 2.38, 40.56], [0.39, 3.43, 38.72], [-0.36, 2.38, 36.94], [0.37, 3.42, 35.14], [-0.37, 2.37, 33.34], [0.37, 3.39, 31.47], [2.19, 7.83, 40.56], [-1.66, 2.47, 38.72], [2.18, 7.83, 36.94], [-1.66, 2.46, 35.16], [2.18, 7.83, 33.37], [-1.68, 2.48, 31.57]], "relaxed_positions_A": [[-5.52, 8.85, 7.44], [-3.67, 9.81, 8.45], [-5.88, 6.84, 8.48], [-1.09, 5.7, 7.84], [2.34, 5.48, 9.78], [-6.41, 9.32, 9.59], [-2.23, 6.4, 9.79], [0.11, 2.39, 9.85], [-1.07, 5.61, 11.77], [-5.56, 6.39, 11.7], [-3.24, 9.63, 11.76], [-5.5, 8.81, 11.78], [0.03, 2.41, 13.73], [-2.18, 6.41, 13.74], [2.3, 3.21, 13.74], [2.32, 5.6, 13.74], [-5.54, 8.81, 15.7], [-3.27, 9.62, 15.71], [-5.57, 6.41, 15.71], [-1.06, 5.62, 15.71], [2.33, 5.62, 17.67], [2.3, 3.21, 17.68], [-2.18, 6.41, 17.68], [0.02, 2.4, 17.69], [-1.07, 5.6, 19.64], [-5.57, 6.41, 19.65], [-3.27, 9.62, 19.65], [-5.54, 8.82, 19.66], [0.03, 2.41, 21.61], [-2.18, 6.41, 21.62], [2.3, 3.21, 21.62], [2.32, 5.6, 21.63], [-5.54, 8.81, 23.58], [-3.27, 9.62, 23.59], [-5.57, 6.41, 23.59], [-1.06, 5.62, 23.6], [2.35, 5.6, 25.55], [-6.66, 9.61, 25.57], [-2.19, 6.44, 25.56], [0.05, 2.39, 25.5], [-1.07, 5.6, 27.52], [-5.63, 6.45, 27.49], [-3.27, 9.65, 27.43], [-5.5, 8.84, 27.52], [0.2, 2.41, 29.24], [4.61, 6.39, 29.78], [-6.42, 9.5, 29.64], [2.13, 5.57, 29.53], [-3.34, 2.43, 7.44], [-1.49, 3.4, 8.45], [0.89, 6.84, 8.48], [-7.86, 5.7, 7.84], [-4.43, 5.48, 9.78], [0.36, 9.32, 9.59], [4.54, 6.4, 9.79], [-2.07, 8.8, 9.85], [-3.26, 12.02, 11.77], [1.21, 6.39, 11.7], [-1.06, 3.22, 11.76], [-3.32, 2.4, 11.78], [-2.15, 8.82, 13.73], [0.0, 0.0, 13.74], [0.11, 9.62, 13.74], [-4.45, 5.6, 13.74], [1.23, 8.81, 15.7], [-1.09, 3.21, 15.71], [1.2, 6.41, 15.71], [-7.83, 5.62, 15.71], [-4.44, 5.62, 17.67], [-4.48, 3.21, 17.68], [0.0, 0.0, 17.68], [-2.16, 8.81, 17.69], [-3.25, 12.01, 19.64], [1.2, 6.41, 19.65], [-1.09, 3.21, 19.65], [-3.35, 2.41, 19.66], [-2.15, 8.82, 21.61], [0.0, 0.0, 21.62], [-4.48, 3.21, 21.62], [-4.45, 5.6, 21.63], [1.23, 8.81, 23.58], [-1.09, 3.21, 23.59], [1.2, 6.41, 23.59], [-7.83, 5.62, 23.6], [-4.45, 5.61, 25.57], [-4.43, 3.2, 25.6], [-8.94, 6.41, 25.58], [-2.12, 8.83, 25.5], [-3.3, 12.04, 27.62], [1.17, 6.44, 27.44], [-1.1, 3.22, 27.42], [1.26, 8.81, 27.57], [-2.04, 8.64, 29.18], [-1.94, 6.1, 29.75], [0.18, 9.6, 29.61], [-4.41, 5.63, 29.41], [0.15, 6.86, 40.59], [0.9, 7.9, 38.76], [0.15, 6.86, 36.97], [0.9, 7.91, 35.19], [0.15, 6.86, 33.38], [0.89, 7.96, 31.6], [-1.89, 5.89, 40.59], [-1.15, 6.94, 38.76], [-1.89, 5.9, 36.97], [-1.14, 6.95, 35.21], [-1.87, 5.89, 33.45], [-1.13, 6.93, 31.66], [-2.14, 3.65, 40.59], [-1.4, 4.7, 38.76], [-2.15, 3.65, 36.97], [-1.4, 4.7, 35.2], [-2.13, 3.66, 33.44], [-1.42, 4.72, 31.58], [0.4, 9.1, 40.59], [-3.44, 3.74, 38.76], [0.4, 9.1, 36.97], [-3.44, 3.74, 35.19], [0.42, 9.09, 33.47], [-3.42, 3.7, 31.73], [-1.64, 8.14, 40.59], [-0.89, 9.19, 38.76], [-1.64, 8.14, 36.97], [-0.89, 9.19, 35.21], [-1.63, 8.13, 33.38], [-0.86, 9.22, 31.74], [-3.68, 7.18, 40.59], [-2.94, 8.23, 38.76], [-3.69, 7.18, 36.97], [-2.93, 8.23, 35.15], [-3.68, 7.19, 33.32], [-2.92, 8.27, 31.42], [-3.94, 4.93, 40.59], [-3.19, 5.98, 38.76], [-3.94, 4.94, 36.97], [-3.18, 5.99, 35.17], [-3.93, 4.95, 33.37], [-3.18, 5.99, 31.58], [-1.39, 10.38, 40.59], [-5.23, 5.02, 38.76], [-1.39, 10.38, 36.97], [-5.23, 5.03, 35.17], [-1.38, 10.39, 33.42], [-5.25, 5.01, 31.51], [-3.43, 9.42, 40.59], [-2.68, 10.47, 38.76], [-3.43, 9.42, 36.97], [-2.69, 10.47, 35.19], [-3.43, 9.45, 33.37], [-2.68, 10.51, 31.6], [-5.47, 8.46, 40.59], [-4.73, 9.51, 38.76], [-5.48, 8.46, 36.97], [-4.73, 9.51, 35.21], [-5.47, 8.49, 33.44], [-4.73, 9.49, 31.62], [-5.73, 6.22, 40.59], [-4.98, 7.26, 38.76], [-5.73, 6.22, 36.97], [-4.97, 7.27, 35.17], [-5.73, 6.24, 33.33], [-5.0, 7.31, 31.54], [-3.18, 11.66, 40.59], [-7.02, 6.3, 38.76], [-3.18, 11.67, 36.97], [-7.02, 6.31, 35.19], [-3.18, 11.68, 33.44], [-7.09, 6.29, 31.56], [-5.22, 10.7, 40.59], [-4.48, 11.75, 38.76], [-5.22, 10.71, 36.97], [-4.47, 11.75, 35.2], [-5.22, 10.7, 33.42], [-4.43, 11.71, 31.69], [1.69, 3.33, 40.59], [2.44, 4.38, 38.76], [1.69, 3.33, 36.97], [2.44, 4.37, 35.19], [1.68, 3.32, 33.44], [2.44, 4.33, 31.68], [-7.52, 7.5, 40.59], [-6.77, 8.55, 38.76], [-7.52, 7.5, 36.97], [-6.77, 8.54, 35.21], [-7.53, 7.48, 33.44], [-6.76, 8.5, 31.74], [3.98, 6.54, 40.59], [0.14, 1.17, 38.76], [3.98, 6.54, 36.97], [0.14, 1.17, 35.19], [3.97, 6.52, 33.43], [0.15, 1.14, 31.67], [1.94, 5.57, 40.59], [2.69, 6.62, 38.76], [1.94, 5.58, 36.97], [2.68, 6.63, 35.17], [1.94, 5.58, 33.37], [2.74, 6.67, 31.53], [-0.1, 4.61, 40.59], [0.64, 5.66, 38.76], [-0.1, 4.61, 36.97], [0.63, 5.66, 35.15], [-0.1, 4.62, 33.32], [0.62, 5.69, 31.41], [-0.35, 2.37, 40.59], [0.39, 3.42, 38.76], [-0.36, 2.37, 36.97], [0.38, 3.42, 35.15], [-0.37, 2.36, 33.35], [0.38, 3.38, 31.47], [2.19, 7.82, 40.59], [-1.65, 2.46, 38.76], [2.19, 7.82, 36.97], [-1.66, 2.46, 35.19], [2.18, 7.83, 33.39], [-1.69, 2.49, 31.61]], "largest_force_eV_per_A": 0.028}, "run_times": ["structure search with the learned potential PET-MAD and D3 (216 atoms): 405 s on 16 vCPUs (AMD EPYC).", "r²SCAN+rVV10 potentials and edges of a bulk crystal in our DFT code (8 atoms): 7 s on 16 vCPUs (AMD EPYC).", "HSE06 band edges of a bulk crystal in our DFT code (8 atoms): 10 s on 16 vCPUs (AMD EPYC).", "r²SCAN+rVV10 relaxation of a slab in our DFT code, 3 runs (96 to 216 atoms): 44 to 521 s each on 16 vCPUs (AMD EPYC, Intel Xeon).", "r²SCAN+rVV10 single point of a slab in our DFT code, 3 runs (96 to 216 atoms): 40 to 584 s each on 16 vCPUs (AMD EPYC)."]}